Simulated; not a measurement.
{"series": "O replaced by 2 X (0.7 per nm², or 1/7 for each (1×1) cell of the unreconstructed face), on bare α-Al₂O₃(0001)", "what_changes": "the halogen X", "about": "These values are gathered from the members' own records, and the series may have further members that aren't given here. A pair of members is compared in the methods that have both. The methods disagree on it if two put it in opposite orders, each by more than any stated margin, and it's otherwise too close to tell if one is within that margin. Signs are counted likewise. A percentage is null where the mean size is within the margin. Agreement between methods doesn't show that they're right.", "quantities": [{"quantity": "the mean energy of O(surface) + 2 HX(g) → 2 X(surface) + H₂O(g), in eV", "methods_and_checks": ["r²SCAN+rVV10, on the lowest structures that a search on learned potentials and DFT's relaxations found. A mean or a change counts from the starting surface. RPBE, rev-vdW-DF2 and HSE06 are single points on the r²SCAN+rVV10 structures and lattice, and of those only rev-vdW-DF2 has dispersion. The cell keeps the untreated lattice, so a modified layer can be strained. Energies have no zero-point, thermal or spin–orbit terms, and none is a barrier. These values haven't been checked against measurements."], "members": [{"member": "F", "note": "Back bonds broken in the cell, besides those of the atoms that were exchanged: 0. Added atoms that lie beneath a neighbour: 1.", "r²SCAN+rVV10": -2.63, "RPBE": -2.4, "rev-vdW-DF2": -2.47, "HSE06": -2.43}, {"member": "Cl", "note": "Back bonds broken in the cell, besides those of the atoms that were exchanged: 0. Added atoms that lie beneath a neighbour: 0. Atoms other than H, N, O, S and halogens that lie over 1.2 Å from the starting places that they best match: 1 Al (up to 1.5 Å). New bonds among the surface's own atoms: 1 Al–O.", "r²SCAN+rVV10": -1.67, "RPBE": -2.0, "rev-vdW-DF2": -1.69, "HSE06": -1.67}, {"member": "Br", "note": "Back bonds broken in the cell, besides those of the atoms that were exchanged: 0. Added atoms that lie beneath a neighbour: 0. Atoms other than H, N, O, S and halogens that lie over 1.2 Å from the starting places that they best match: 1 Al (up to 1.5 Å). New bonds among the surface's own atoms: 1 Al–O.", "r²SCAN+rVV10": -1.66, "RPBE": -1.95, "rev-vdW-DF2": -1.67, "HSE06": -1.65}], "agreement": {"margin": 0.03, "all methods": {"on_each_member's_sign": {"agree": 3, "disagree": 0}, "on_each_pair's_order": {"agree": 2, "disagree": 0, "too_close_to_tell": 1}}, "RPBE against r²SCAN+rVV10": {"on_each_member's_sign": {"agree": 3, "disagree": 0}, "on_each_pair's_order": {"agree": 2, "disagree": 0, "too_close_to_tell": 1}, "mean_difference": -0.13, "mean_absolute_difference_as_percent_of_the_mean_size": 14.3, "mean_absolute_difference_in_changes_between_members_as_percent_of_their_mean_size": 57.7}, "rev-vdW-DF2 against r²SCAN+rVV10": {"on_each_member's_sign": {"agree": 3, "disagree": 0}, "on_each_pair's_order": {"agree": 2, "disagree": 0, "too_close_to_tell": 1}, "mean_difference": 0.0433, "mean_absolute_difference_as_percent_of_the_mean_size": 3.2, "mean_absolute_difference_in_changes_between_members_as_percent_of_their_mean_size": 18.6}, "HSE06 against r²SCAN+rVV10": {"on_each_member's_sign": {"agree": 3, "disagree": 0}, "on_each_pair's_order": {"agree": 2, "disagree": 0, "too_close_to_tell": 1}, "mean_difference": 0.07, "mean_absolute_difference_as_percent_of_the_mean_size": 3.5, "mean_absolute_difference_in_changes_between_members_as_percent_of_their_mean_size": 20.6}}}, {"quantity": "the rise of the vacuum level over the slab's inside, in eV", "methods_and_checks": ["r²SCAN+rVV10, on the lowest structures that a search on learned potentials and DFT's relaxations found. A mean or a change counts from the starting surface. RPBE, rev-vdW-DF2 and HSE06 are single points on the r²SCAN+rVV10 structures and lattice, and of those only rev-vdW-DF2 has dispersion. The cell keeps the untreated lattice, so a modified layer can be strained. Energies have no zero-point, thermal or spin–orbit terms, and none is a barrier. These values haven't been checked against measurements. A rebuilt layer's shift of levels depends on the structure that its search ended in, which all the methods share. In 76 such layers a second search moved it by a mean 22% (0.24 eV) in r²SCAN+rVV10, and by up to 2 eV, with a change of sign. It moved 78 plain overlayers' shifts by a mean 4%, and seven of those by 0.05 to 0.5 eV."], "members": [{"member": "F", "r²SCAN+rVV10": 0.56, "RPBE": 0.55, "rev-vdW-DF2": 0.54, "HSE06": 0.57}, {"member": "Cl", "r²SCAN+rVV10": 1.26, "RPBE": 1.25, "rev-vdW-DF2": 1.21, "HSE06": 1.28}, {"member": "Br", "r²SCAN+rVV10": 1.27, "RPBE": 1.26, "rev-vdW-DF2": 1.21, "HSE06": 1.3}], "agreement": {"margin": 0.03, "all methods": {"on_each_member's_sign": {"agree": 3, "disagree": 0}, "on_each_pair's_order": {"agree": 2, "disagree": 0, "too_close_to_tell": 1}}, "RPBE against r²SCAN+rVV10": {"on_each_member's_sign": {"agree": 3, "disagree": 0}, "on_each_pair's_order": {"agree": 2, "disagree": 0, "too_close_to_tell": 1}, "mean_difference": -0.01, "mean_absolute_difference_as_percent_of_the_mean_size": 1.0, "mean_absolute_difference_in_changes_between_members_as_percent_of_their_mean_size": 0.0}, "rev-vdW-DF2 against r²SCAN+rVV10": {"on_each_member's_sign": {"agree": 3, "disagree": 0}, "on_each_pair's_order": {"agree": 2, "disagree": 0, "too_close_to_tell": 1}, "mean_difference": -0.0433, "mean_absolute_difference_as_percent_of_the_mean_size": 4.2, "mean_absolute_difference_in_changes_between_members_as_percent_of_their_mean_size": 5.6}, "HSE06 against r²SCAN+rVV10": {"on_each_member's_sign": {"agree": 3, "disagree": 0}, "on_each_pair's_order": {"agree": 2, "disagree": 0, "too_close_to_tell": 1}, "mean_difference": 0.02, "mean_absolute_difference_as_percent_of_the_mean_size": 1.9, "mean_absolute_difference_in_changes_between_members_as_percent_of_their_mean_size": 2.8}}}]}